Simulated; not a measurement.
{"formula": "Ca4Rh7P6", "space_group": "Im-3m", "property": "plasma frequency and Fermi velocity", "method": {"name": "r²SCAN", "program": "The DFT code and BoltzTraP2 26.3.1", "known_error": "In our tests on 28 metals, its plasma frequencies missed the measured ones by 13% in the median and were mostly too high, most of all in the magnets Fe and FeSn, at 1.7 and 2.6 times the measured."}, "notes": ["BoltzTraP2 interpolated the bands from 47 irreducible k-points. The sums over the Fermi surface are at 300 K, without spin–orbit coupling. The plasma frequency is Drude's, unscreened. All electrons are taken to have one mean free path λ, which isn't calculated. Correlations that make electrons heavier are left out."], "values": {"plasma_frequency_eV": 1.91, "rms_fermi_velocity_1e5_m_per_s": 2.27, "resistivity_times_mean_free_path_1e-16_ohm_m2": 33.1}, "structure": {"cell": {"a": 8.137}, "sites": [["Ca", "8c", 0.25, 0.25, 0.25], ["Rh", "2a", 0, 0, 0], ["Rh", "12d", 0.25, 0, 0.5], ["P", "12e", 0.3304, 0, 0]], "relaxed_in": "r²SCAN", "starting_structure": "a guess, made by putting other elements into another crystal's structure, and relaxing or resizing it with learned potentials"}, "ground_state": {"method": "r²SCAN", "program": "dft", "energy_above_hull_meV_per_atom": 104, "magnetic_order": "none"}, "notes_on_the_results": {"notes": ["On their own k-mesh, these sums have 0.43 states per eV and atom at the Fermi level."]}, "run_times": {"this_property": ["r²SCAN single point with band energies (17 atoms, 6×6×6 k-mesh, bands at 20 k-points): 25 s on 4 vCPUs (Intel Xeon).", "r²SCAN single point with band energies, 2 runs (17 atoms, 6×6×6 k-mesh): 13 s (bands at 47 k-points) and 39 s (bands at 320 k-points) on 16 vCPUs (Intel Xeon).", "BoltzTraP2, band interpolation and Boltzmann transport, 2 runs (17 atoms, 5 bands): 2 s (20 irreducible k-points) and 2 s (47 irreducible k-points) on 4 vCPUs (AMD EPYC).", "Together these used 16 vCPU-minutes."]}}